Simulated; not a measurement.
{"material": "Pnma GeS(100) on R-3m KLaO₂(0001)", "family": "junctions of semiconductors and insulators", "design": {"substrate": "KLaO2", "film": "GeS", "fit": 1}, "method": "One abrupt interface between two stoichiometric slabs in vacuum, at 0 K, with the film strained to the substrate. Indices are on the axes of each space group's standard setting. Each crystal was relaxed beforehand in r²SCAN+rVV10 in VASP. The learned potential PET-MAD ranked its faces and endings, and with D3 chose the arrangement, and but for magnetic metals and some other magnets set the film's thinning and inner displacements and each slab's far face, which DFT holds as they are. r²SCAN+rVV10 in our DFT code (PAW, 480 eV, dipole correction) relaxed up to 6 Å on each side of the interface, and the same atoms of each slab alone, for up to three pairs of endings. The values are those of the pair with the highest work of separation less the cost of its two cuts, which is the potential's less what the bare slabs gain in DFT. Band edges are those of the unstrained bulk crystals in HSE06, plus any spin–orbit shift from r²SCAN in VASP, lined up by the atoms' potentials in each slab's middle, and followed to the interface along any field there.", "check_against_measurements": {"summary": "The valence offsets were compared with published measurements on 103 pairs, whatever face was measured, and the conduction offsets on 40, many of them derived from measured gaps. They were 0.91 and 0.93 eV off (root mean square). Half of the valence offsets were within 0.38 eV, but 19 missed by over 1 eV, and the worst by 3.9 eV. Sorted afterwards, those with a face that is said to be made neutral by a partly filled plane, or with a warning of a field, did no better than predicting no change, and those with a gap of over 6 eV were about 1.2 eV off. The work and the dipole are unchecked. About a fifth of the library was added after this comparison: most of its magnets, ordered alloys and semimetals, every crystal of over 24 atoms, and those with Pr, Nd or a noble gas.", "properties": {"valence offset": {"bar": "missed, with a mean error in a change of 0.92 eV, against a bar of 0.35 and 1.76 for predicting no change", "least_change_taken_as_resolved": "0.95 eV"}, "conduction offset": {"bar": "missed, with a mean error in a change of 0.70 eV, against a bar of 0.35 and 1.42 for predicting no change", "least_change_taken_as_resolved": "0.95 eV"}}}, "known_limit": "Our DFT code often warns that a k-mesh, which is shifted off Γ, lacks the crystal's symmetry. For 107 bulk crystals with that warning, the HSE06 gaps were within 0.1 eV of VASP's. Its effect on the slabs is untested.", "warnings": ["Nothing tests how far the two crystals would react in time, or whether this interface could be grown. Other faces, endings or oxygen contents can give very different values."], "caution": "Some of these results are doubtful; see the notes after them.", "substrate": {"formula": "KLaO2", "space_group": "R-3m", "lattice_lengths_A": [3.703, 3.703, 18.497], "face": "(0001)", "cells_in_the_ending": 2, "outer_planes_before_relaxing": "K, O₂ at 1.9 Å", "on_the_relaxed_bare_face": "each element's outermost atom lies at a depth of 0.0 Å for K, 1.5 Å for O and 2.7 Å for La", "hse06_gap_eV": 5.13, "r2scan_rvv10_gap_without_spin_orbit_coupling_eV": 4.18, "spin_orbit_coupling_included": true, "bare_ionisation_energy_eV": 2.52, "bare_electron_affinity_eV": -2.61}, "film": {"formula": "GeS", "space_group": "Pnma", "lattice_lengths_A": [10.519, 3.602, 4.409], "face": "(100)", "cells_in_the_ending": 1, "outer_planes_before_relaxing": "GeS, GeS at 2.5 Å", "on_the_relaxed_bare_face": "each element's outermost atom lies at a depth of 0.0 Å for Ge and 0.3 Å for S", "note": "The lattice lengths are the unstrained crystal's, and the bare levels the strained film's.", "hse06_gap_eV": 1.69, "r2scan_rvv10_gap_without_spin_orbit_coupling_eV": 1.3, "spin_orbit_coupling_included": true, "bare_ionisation_energy_eV": 5.13, "bare_electron_affinity_eV": 3.44}, "fit": "3 cells of GeS(100) on 4 of KLaO₂(0001), with [010] along [11-20], in 47.5 Å² and 108 atoms; the film is strained by +2.8% and −3.0% in the plane and +0.1% along its normal", "values": {"valence_offset_eV": -0.85, "conduction_offset_eV": -4.3, "work_of_separation_J_per_m2": 0.26, "shortest_distance_across_A": 3.26, "interface_dipole_eV": 1.75, "alignment": "staggered (type II), with the lower conduction edge in GeS and the higher valence edge in KLaO₂"}, "standard_errors": {}, "definitions": {"valence_offset_eV": "The film's valence edge less the substrate's.", "conduction_offset_eV": "The film's conduction edge less the substrate's.", "work_of_separation_J_per_m2": "The energy to part the interface into two relaxed slabs, with the film still strained.", "shortest_distance_across_A": "The shortest distance between an atom of the substrate and one of the film.", "interface_dipole_eV": "How far joining raises the film's levels against the substrate's, from where a common vacuum level puts them."}, "search": ["the learned potential PET-MAD, with D3's dispersion, relaxed 32 placings, and has a work of separation of 0.59 J/m² for this one", "KLaO₂(0001) is made neutral by a partly filled outer plane, and ends, before relaxing and in 2 cells of its face, in K, O₂ at 1.9 Å", "GeS ends, before relaxing and in one cell of its face, in GeS, GeS at 2.5 Å"], "other_endings": [], "bonding": "shortest distance across 3.26 Å (S–K, the film's atom first); contacts within 1.17 times their covalent radii and 0.7 Å of both atoms' shortest: S–K 4.2 per nm² at 3.26–3.43 Å, Ge–K 6.3 per nm² at 3.45–3.69 Å", "structure": {"cell_A": [[-1.852, 3.207, 0.0], [-11.11, -6.414, 0.0], [0.0, 0.0, 60.48]], "symbols": "K O O La La O O K K O O La La O O K K O O La La O O K K O O La La O O K K O O La La O O K K O O La La O O K Ge S S Ge Ge S S Ge Ge S S Ge Ge S S Ge Ge S S Ge Ge S S Ge Ge S S Ge Ge S S Ge Ge S S Ge Ge S S Ge Ge S S Ge Ge S S Ge Ge S S Ge Ge S S Ge Ge S S Ge", "substrate_atoms": 48, "positions_from_the_learned_potential_A": [[-3.87, -0.1, 7.91], [-5.5, -1.03, 9.67], [-1.96, -1.13, 9.47], [-1.85, 1.08, 10.61], [-3.72, -2.14, 10.85], [-3.66, 0.03, 11.98], [-7.47, -0.04, 11.91], [-3.7, 2.14, 13.81], [-5.55, -1.07, 13.81], [-5.55, 1.07, 15.7], [-1.85, 1.07, 15.7], [-7.41, 0.0, 16.89], [-3.7, 0.0, 16.89], [-3.7, 2.14, 18.09], [-5.55, -1.07, 18.09], [-1.85, 1.07, 19.98], [-5.55, 1.07, 19.98], [-3.75, -0.02, 21.73], [-11.06, -6.38, 21.79], [-5.57, -1.07, 23.18], [-1.85, -1.06, 22.89], [-1.91, 1.04, 24.01], [-3.59, -2.06, 24.23], [-3.49, 0.19, 25.9], [-9.42, -3.3, 7.91], [-11.05, -4.24, 9.67], [-7.52, -4.34, 9.47], [-7.4, -2.13, 10.61], [-9.27, -5.35, 10.85], [-9.22, -3.18, 11.98], [-1.91, 3.17, 11.91], [-9.26, -1.07, 13.81], [-11.11, -4.28, 13.81], [-11.11, -2.14, 15.7], [-7.41, -2.14, 15.7], [-12.96, -3.21, 16.89], [-9.26, -3.21, 16.89], [-9.26, -1.07, 18.09], [-11.11, -4.28, 18.09], [-7.41, -2.14, 19.98], [-11.11, -2.14, 19.98], [-9.28, -3.22, 21.74], [-5.5, -3.17, 21.85], [-11.13, -4.29, 23.11], [-9.25, -1.06, 22.94], [-7.47, -2.18, 24.09], [-9.19, -5.3, 24.2], [-9.21, -3.17, 25.92], [-1.51, 1.51, 52.57], [-1.96, -0.89, 52.29], [-1.05, 1.78, 50.23], [-9.86, -5.45, 49.96], [-2.54, 0.91, 47.21], [-0.25, 0.1, 46.93], [-10.44, -3.64, 44.85], [-10.88, -6.04, 44.57], [-1.63, 1.48, 41.95], [-2.07, -0.91, 41.66], [-1.14, 1.76, 39.58], [-9.96, -5.46, 39.3], [-2.54, 0.91, 36.68], [-0.25, 0.1, 36.4], [-10.44, -3.64, 34.32], [-10.88, -6.04, 34.03], [-1.42, 1.57, 31.32], [-1.88, -0.84, 31.08], [-12.11, -4.61, 28.88], [-9.82, -5.44, 28.64], [-5.21, -0.62, 52.57], [-5.66, -3.03, 52.29], [-4.75, -0.36, 50.23], [-2.45, -1.17, 49.96], [-6.25, -1.23, 47.21], [-3.95, -2.04, 46.93], [-3.03, 0.63, 44.85], [-3.47, -1.76, 44.57], [-5.33, -0.65, 41.95], [-5.77, -3.05, 41.66], [-4.85, -0.38, 39.58], [-2.55, -1.19, 39.3], [-6.25, -1.23, 36.68], [-3.95, -2.04, 36.4], [-3.03, 0.63, 34.32], [-3.47, -1.76, 34.03], [-5.22, -0.62, 31.41], [-5.65, -3.0, 31.04], [-4.66, -0.31, 29.03], [-2.36, -1.14, 28.81], [-8.91, -2.76, 52.57], [-9.36, -5.16, 52.29], [-8.46, -2.5, 50.23], [-6.15, -3.31, 49.96], [-9.95, -3.37, 47.21], [-7.66, -4.18, 46.93], [-6.73, -1.5, 44.85], [-7.18, -3.9, 44.57], [-9.03, -2.79, 41.95], [-9.47, -5.19, 41.66], [-8.55, -2.51, 39.58], [-6.26, -3.33, 39.3], [-9.95, -3.37, 36.68], [-7.66, -4.18, 36.4], [-6.73, -1.5, 34.32], [-7.18, -3.9, 34.03], [-8.9, -2.73, 31.28], [-9.35, -5.14, 30.94], [-8.33, -2.39, 28.92], [-6.02, -3.19, 28.67]], "relaxed_positions_A": [[-3.87, -0.1, 7.91], [-5.5, -1.03, 9.67], [-1.96, -1.13, 9.47], [-1.85, 1.08, 10.61], [-3.72, -2.14, 10.85], [-3.66, 0.03, 11.98], [-7.47, -0.04, 11.91], [-3.7, 2.14, 13.81], [-5.55, -1.07, 13.81], [-5.55, 1.07, 15.7], [-1.85, 1.07, 15.7], [-7.41, 0.0, 16.89], [-3.7, 0.0, 16.89], [-3.7, 2.14, 18.09], [-5.55, -1.07, 18.09], [-1.85, 1.07, 19.98], [-5.55, 1.07, 19.98], [-3.77, -0.03, 21.79], [-11.05, -6.37, 21.88], [-5.58, -1.07, 23.2], [-1.86, -1.06, 22.9], [-1.94, 1.04, 24.08], [-3.58, -2.04, 24.31], [-3.54, 0.15, 25.86], [-9.42, -3.3, 7.91], [-11.05, -4.24, 9.67], [-7.52, -4.34, 9.47], [-7.4, -2.13, 10.61], [-9.27, -5.35, 10.85], [-9.22, -3.18, 11.98], [-1.91, 3.17, 11.91], [-9.26, -1.07, 13.81], [-11.11, -4.28, 13.81], [-11.11, -2.14, 15.7], [-7.41, -2.14, 15.7], [-12.96, -3.21, 16.89], [-9.26, -3.21, 16.89], [-9.26, -1.07, 18.09], [-11.11, -4.28, 18.09], [-7.41, -2.14, 19.98], [-11.11, -2.14, 19.98], [-9.31, -3.23, 21.8], [-5.5, -3.16, 21.91], [-11.13, -4.28, 23.17], [-9.26, -1.06, 22.93], [-7.5, -2.18, 24.13], [-9.16, -5.27, 24.31], [-9.15, -3.12, 25.87], [-1.39, 1.57, 52.54], [-1.84, -0.83, 52.26], [-0.93, 1.83, 50.2], [-9.74, -5.39, 49.93], [-2.43, 0.96, 47.18], [-0.14, 0.15, 46.9], [-10.32, -3.59, 44.82], [-10.76, -5.99, 44.53], [-1.51, 1.54, 41.91], [-1.95, -0.86, 41.63], [-1.03, 1.82, 39.55], [-9.84, -5.41, 39.27], [-2.43, 0.96, 36.65], [-0.14, 0.15, 36.37], [-10.32, -3.59, 34.29], [-10.76, -5.99, 34.0], [-1.41, 1.55, 31.34], [-1.87, -0.85, 31.12], [-12.11, -4.63, 28.94], [-9.82, -5.45, 28.66], [-5.09, -0.57, 52.54], [-5.55, -2.97, 52.26], [-4.64, -0.31, 50.2], [-2.33, -1.12, 49.93], [-6.13, -1.17, 47.18], [-3.84, -1.99, 46.9], [-2.91, 0.69, 44.82], [-3.36, -1.71, 44.53], [-5.22, -0.6, 41.91], [-5.66, -3.0, 41.63], [-4.73, -0.32, 39.55], [-2.44, -1.13, 39.27], [-6.13, -1.17, 36.65], [-3.84, -1.99, 36.37], [-2.91, 0.69, 34.29], [-3.36, -1.71, 34.0], [-5.2, -0.63, 31.42], [-5.63, -3.02, 31.07], [-4.66, -0.33, 29.06], [-2.36, -1.15, 28.83], [-8.8, -2.71, 52.54], [-9.25, -5.11, 52.26], [-8.34, -2.45, 50.2], [-6.04, -3.25, 49.93], [-9.83, -3.31, 47.18], [-7.54, -4.12, 46.9], [-6.62, -1.45, 44.82], [-7.06, -3.85, 44.53], [-8.92, -2.74, 41.91], [-9.36, -5.14, 41.63], [-8.43, -2.46, 39.55], [-6.14, -3.27, 39.27], [-9.83, -3.31, 36.65], [-7.54, -4.12, 36.37], [-6.62, -1.45, 34.29], [-7.06, -3.85, 34.0], [-8.87, -2.75, 31.3], [-9.32, -5.15, 30.98], [-8.33, -2.43, 28.95], [-6.02, -3.24, 28.69]], "largest_force_eV_per_A": 0.012}, "notes_on_the_results": {"warnings": ["Alone, the slab of KLaO₂ has states deep in its gap, as a face that isn't fully reconstructed does. Its bare levels, the dipole and the work may therefore be far from a real surface's, and so may the line-up where the crystals hardly bond.", "The slab of GeS carries a field, by which its levels are put 0.14 eV lower at the interface than in its middle. The values are less sure for that."]}, "run_times": ["structure search with the learned potential PET-MAD and D3 (108 atoms): 251 s on 16 vCPUs (Intel Xeon).", "r²SCAN+rVV10 potentials and edges of a bulk crystal in our DFT code, 2 runs (4 to 8 atoms): 4 to 6 s each on 16 vCPUs (AMD EPYC, Intel Xeon).", "HSE06 band edges of a bulk crystal in our DFT code, 2 runs (4 to 8 atoms): 6 s each on 16 vCPUs (AMD EPYC).", "r²SCAN+rVV10 relaxation of a slab in our DFT code, 3 runs (48 to 108 atoms): 50 to 403 s each on 16 vCPUs (AMD EPYC).", "r²SCAN+rVV10 single point of a slab in our DFT code, 3 runs (48 to 108 atoms): 23 to 537 s each on 16 vCPUs (AMD EPYC, Intel Xeon)."]}